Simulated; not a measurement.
{"formula": "MgIr3Al2", "space_group": "Cmmm", "property": "Bader charges", "method": {"name": "r²SCAN, with Bader's analysis of the density", "program": "our DFT code", "known_error": "In our tests on over 100 crystals, our DFT code's and VASP's mean charges of an element differed by 0.01 e in the median, and by about 0.3 e at most, in perchlorates, where our DFT code's match a calculation with all the electrons."}, "notes": ["A Bader charge is not an oxidation state: in a salt it's usually smaller, and in an alloy it also counts how the atoms share the space.", "Our own script averages the atoms' charges, and gives any maximum of the density on a bond between two like atoms of a non-metal or metalloid to those atoms.", "Electrons between the atoms, as in an electride, count as an atom's unless the density has a maximum there.", "The values leave out spin–orbit coupling."], "values": {"mean_charges_e": {"Mg": 1.63, "Ir": -2.04, "Al": 2.24}, "mean_basin_volumes_Å3": {"Mg": 4.5, "Ir": 23.0, "Al": 4.3}}, "structure": {"cell": {"a": 4.278, "b": 12.787, "c": 3.01}, "sites": [["Mg", "2a", 0, 0, 0], ["Ir", "2c", 0.5, 0, 0.5], ["Ir", "4j", 0, 0.1719, 0.5], ["Al", "4i", 0, 0.3357, 0]], "relaxed_in": "r²SCAN", "starting_structure": "a guess, made by putting other elements into another crystal's structure, and relaxing or resizing it with learned potentials"}, "ground_state": {"method": "r²SCAN", "program": "our DFT code", "energy_above_hull_meV_per_atom": 0, "magnetic_order": "none"}, "notes_on_the_results": {"notes": ["The remaining notes are on the crystal's structure and ground state.", "An estimate puts this formula's other structure higher. It rests on a stored DFT result in ABINIT's r²SCAN, shifted by a fit to the scale of our DFT code's r²SCAN. Only the shift depends on a structure that a learned potential relaxed."]}, "run_times": {"this_property": ["Our DFT code, r²SCAN single point with Bader charges (6 atoms, 1,080 k-points): 18 s on 4 vCPUs (AMD EPYC)."]}}